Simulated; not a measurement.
{"formula": "AuNb2S4", "space_group": "P3m1", "property": "plasma frequency and Fermi velocity", "method": {"name": "r²SCAN+rVV10", "program": "The DFT code and BoltzTraP2 26.3.1", "known_error": "In our tests on 28 metals, its plasma frequencies missed the measured ones by 13% in the median and were mostly too high, most of all in the magnets Fe and FeSn, at 1.7 and 2.6 times the measured."}, "notes": ["BoltzTraP2 interpolated the bands from 483 irreducible k-points. The sums over the Fermi surface are at 300 K, without spin–orbit coupling. The plasma frequency is Drude's, unscreened. All electrons are taken to have one mean free path λ, which isn't calculated. Correlations that make electrons heavier are left out."], "values": {"plasma_frequency_eV": 2.41, "rms_fermi_velocity_1e5_m_per_s": 3.34, "resistivity_times_mean_free_path_1e-16_ohm_m2": 28.7, "lowest_plasma_frequency_eV": 0.54, "highest_plasma_frequency_eV": 2.93, "resistivity_times_mean_free_path_along_best_axis_1e-16_ohm_m2": 19.5, "resistivity_times_mean_free_path_along_worst_axis_1e-16_ohm_m2": 500}, "structure": {"cell": {"a": 3.372, "c": 13.306}, "sites": [["Au", "1a", 0, 0, 0], ["Nb", "1a", 0, 0, 0.2578], ["Nb", "1b", "1/3", "2/3", 0.7106], ["S", "1a", 0, 0, 0.5978], ["S", "1a", 0, 0, 0.8266], ["S", "1b", "1/3", "2/3", 0.1409], ["S", "1b", "1/3", "2/3", 0.3716]], "relaxed_in": "r²SCAN+rVV10", "starting_structure": "a guess, made by putting other elements into another crystal's structure, and relaxing or resizing it with learned potentials"}, "ground_state": {"method": "r²SCAN+rVV10", "program": "dft", "energy_above_hull_meV_per_atom": 90, "magnetic_order": "none"}, "notes_on_the_results": {"notes": ["The plasma frequency is 2.93 eV in the ab plane and 0.54 along c, with a root mean square of 2.41. On their own k-mesh, these sums have 0.37 states per eV and atom at the Fermi level.", "The resistivity times λ is 19.5 × 10⁻¹⁶ Ω m² in the ab plane and 500 along c, with a harmonic mean of 28.7."]}, "run_times": {"this_property": ["r²SCAN+rVV10 single point with band energies (7 atoms, 432 k-points, bands at 88 k-points): 13 s on 4 vCPUs (AMD EPYC).", "r²SCAN+rVV10 single point with band energies, 4 runs (7 atoms, 432 k-points): from 7 s (bands at 180 k-points) to 14 s (bands at 320 k-points) on 16 vCPUs, summing to 37 s.", "BoltzTraP2, band interpolation and Boltzmann transport, 3 runs (7 atoms, 2 bands): from 2 s (88 irreducible k-points) to 3 s (483 irreducible k-points) on 4 vCPUs (Intel Xeon), summing to 7 s.", "Together these used 11 vCPU-minutes."]}}